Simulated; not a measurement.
{"formula": "Ba8Sr6Ni", "space_group": "R-3", "property": "magnetic ground state among collinear orders", "method": {"name": "r²SCAN", "program": "dft", "known_error": "On metals with no moment on V to Ni or in an f shell in our tests, it told rightly whether a magnet has a net moment or is an antiferromagnet in 4 of 7, gave moments to 7 of 18 that have no magnetic order, and made weak magnets' moments several times too large. Its competing phases and elements may have used any of our builds. Put on one zero, their energies agreed within 0.13 meV per atom in nine of ten, but about one magnetic run in fifty ended in another state."}, "notes": ["The moments are spins alone, and a site's is that within a sphere whose radius is about 0.4 of its atom's shortest bond.", "A label such as Ba1 counts that element's sites, in the structure's order.", "The polarisation is averaged over about 0.1 eV.", "r²SCAN can give a metal moments that are too large, or that the real one lacks, and can choose the wrong order."], "caution": "Some of these results are doubtful; see the notes after them.", "structure": {"cell": {"a": 11.805, "c": 21.983}, "sites": [["Ba", "6c", 0, 0, 0.2545], ["Ba", "18f", 0.0461, 0.2321, 0.9189], ["Sr", "18f", 0.0548, 0.2363, 0.4192], ["Ni", "3a", 0, 0, 0]], "relaxed_in": "r²SCAN", "starting_structure": "a guess, made by putting other elements into another crystal's structure, and relaxing or resizing it with learned potentials"}, "values": {"magnetic_order": "ferromagnetic", "kind_of_order_is_decided_in_this_method": false, "net_moment_μB_per_formula_unit": 1.38, "magnetisation_T": 0.018, "site_moments_μB": {"Ba1": 0.09, "Sr": 0.04, "Ni": 0.04}, "spin_polarisation_at_fermi_level_percent": 24, "list_of_orders": [{"order": "parallel spins", "energy_meV_per_magnetic_atom": 0}, {"order": "parallel spins with another filling of the orbitals", "energy_meV_per_magnetic_atom": 78}, {"order": "no moments", "energy_meV_per_magnetic_atom": 174}]}, "ground_state": {"method": "r²SCAN", "program": "dft", "energy_above_hull_meV_per_atom": 18}, "notes_on_the_results": {"notes": ["A rougher run with slight opposed spins ended close enough in energy to parallel spins that those may not be the lowest, so the kind of order isn't decided.", "By their coarse meshes of k-points, the list's energies can be several meV off.", "This is the lowest state found from six collinear starts. The list's distances and energies, per magnetic atom, are from rougher runs with fewer k-points, on the structure relaxed from parallel spins. With the two compared states relaxed and with the full k-points, the best other state lies 158 meV per magnetic atom higher. Most of the moment lies outside the spheres of the atoms that count as magnetic, so these energies aren't couplings between those atoms' spins. One rougher run, whose opposed spins are slight within the atomic spheres, ended 37 meV per magnetic atom above parallel spins, and isn't counted among the other states. So parallel spins may lead by less or not at all. The atoms that count as magnetic here are 1/4 of the Ba."]}}